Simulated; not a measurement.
{"series": "Reactions with Al(N(CH3)2)3 in the gas: exchange of ligands, by its Al–N(CH3)2, at a precursor's CH2CHCH2", "what_changes": "the precursor, which may be a fragment of one or the product of its earlier exchanges, and may never have been made", "about": "These values are gathered from the members' own records, and the series may have further members that aren't given here. A pair of members is compared in the methods that have both. The methods disagree on it if two put it in opposite orders, each by more than any stated margin, and it's otherwise too close to tell if one is within that margin. Signs are counted likewise. A percentage is null where the mean size is within the margin. Agreement between methods doesn't show that they're right.", "quantities": [{"quantity": "the reaction's enthalpy at 298 K, in kJ/mol", "methods_and_checks": ["Single points in def2-TZVPD in PySCF, on ωB97X-D3(BJ) structures (or in a few cases ωB97X-V's) that the learned potential OrbMol-v2 proposed, with harmonic thermal terms. Each is one reaction of free molecules in the gas, which was listed by rule, and the pair may react faster in another way. Against measurements on small molecules, ωB97M-V missed three of our five marks. Its reaction enthalpies are off by 7 kJ/mol on average (8%) in 27 cases with no transition metal, which passed, and by 20 (24%) in 14 with one, which missed. Its 16 rates of abstraction are off threefold on average, which passed. Its 12 other rates are off twentyfold, and their changes between like cases by 106%, which missed. The worst are its only two of transition metals: Ti(NMe2)4 with NH3 is ten million times too slow, for no known reason, and Fe(CO)4 with H2, which changes spin, 20,000 times too fast. Its 20 activation energies are off by 7 kJ/mol (42%), which missed. In that order CCSD(T), which lacks that Ti case, is off by 6%, 16%, elevenfold, eightfold and 21%. Four more cases have no calculated rate. Nearly all the rates are of silanes and germanes, and none is of Mo, W, Ru, Rh or Ir, nor of an exchange between centres, a silylation, an addition to an oxo or a transfer of O."], "members": [{"member": "Co(CH2CHCH2)(CO)3 + Al(N(CH3)2)3 → Co(N(CH3)2)(CO)3 + Al(CH2CHCH2)(N(CH3)2)2 (Co(N(CH3)2)(CO)3 as a triplet)", "note": "Its own record has doubts.", "ωB97M-V": 131.4, "PW6B95-D3(BJ)": 128.8, "PBE0-D3(BJ)": 128.1, "r²SCAN-D4": 162.4}, {"member": "Mo(CH2CHCH2)Cp(CO)2 + Al(N(CH3)2)3 → Mo(N(CH3)2)Cp(CO)2 + Al(CH2CHCH2)(N(CH3)2)2 (Cp is cyclopentadienyl, C5H5)", "ωB97M-V": 122.0, "PW6B95-D3(BJ)": 122.0, "PBE0-D3(BJ)": 122.0, "r²SCAN-D4": 110.9}, {"member": "Ni(CH2CHCH2)Cp + Al(N(CH3)2)3 → Ni(N(CH3)2)Cp + Al(CH2CHCH2)(N(CH3)2)2 (Cp is cyclopentadienyl, C5H5) (Ni(N(CH3)2)Cp as a triplet)", "note": "Its own record has doubts.", "ωB97M-V": 116.0, "PW6B95-D3(BJ)": 113.5, "PBE0-D3(BJ)": 106.8, "r²SCAN-D4": 142.1}, {"member": "Rh(CH2CHCH2)3 + Al(N(CH3)2)3 → Rh(CH2CHCH2)2(N(CH3)2) + Al(CH2CHCH2)(N(CH3)2)2", "ωB97M-V": 159.0, "PW6B95-D3(BJ)": 151.3, "PBE0-D3(BJ)": 149.4, "r²SCAN-D4": 141.7}], "agreement": {"margin": 4.0, "all methods": {"on_each_member's_sign": {"agree": 4, "disagree": 0}, "on_each_pair's_order": {"agree": 3, "disagree": 2, "too_close_to_tell": 1}}, "PW6B95-D3(BJ) against ωB97M-V": {"on_each_member's_sign": {"agree": 4, "disagree": 0}, "on_each_pair's_order": {"agree": 6, "disagree": 0}, "mean_difference": -3.2, "mean_absolute_difference_as_percent_of_the_mean_size": 2.4, "mean_absolute_difference_in_changes_between_members_as_percent_of_their_mean_size": 16.8}, "PBE0-D3(BJ) against ωB97M-V": {"on_each_member's_sign": {"agree": 4, "disagree": 0}, "on_each_pair's_order": {"agree": 6, "disagree": 0}, "mean_difference": -5.53, "mean_absolute_difference_as_percent_of_the_mean_size": 4.2, "mean_absolute_difference_in_changes_between_members_as_percent_of_their_mean_size": 25.1}, "r²SCAN-D4 against ωB97M-V": {"on_each_member's_sign": {"agree": 4, "disagree": 0}, "on_each_pair's_order": {"agree": 3, "disagree": 2, "too_close_to_tell": 1}, "mean_difference": 7.17, "mean_absolute_difference_as_percent_of_the_mean_size": 16.2, "mean_absolute_difference_in_changes_between_members_as_percent_of_their_mean_size": 131.6}}}]}